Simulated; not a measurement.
{"material": "P6₃/mmc Ti₂AlC(0001) on Pa-3 SrN₂O₆(111)", "family": "metals on semiconductors and insulators", "design": {"substrate": "SrN2O6", "film": "Ti2AlC", "fit": 1}, "method": "One abrupt interface between two stoichiometric slabs in vacuum, at 0 K, with the film strained to the substrate. Indices are on the axes of each space group's standard setting. Each crystal was relaxed beforehand in r²SCAN+rVV10 in VASP. The learned potential PET-MAD ranked its faces and endings, and with D3 chose the arrangement, and but for magnetic metals and some other magnets set the film's thinning and inner displacements and each slab's far face, which DFT holds as they are. r²SCAN+rVV10 in our DFT code (PAW, 480 eV, dipole correction) relaxed up to 6 Å on each side of the interface, and the same atoms of each slab alone, for up to three pairs of endings. The values are those of the pair with the highest work of separation less the cost of its two cuts, which is the potential's less what the bare slabs gain in DFT. Band edges are those of the unstrained bulk crystals in HSE06, plus any spin–orbit shift from r²SCAN in VASP, lined up by the atoms' potentials in each slab's middle, and followed to the interface along any field there.", "check_against_measurements": {"summary": "The barriers were compared with published measurements on 249 pairs, whatever face was measured and with a pair's two barriers related by its measured gap, and were 0.45 eV off for electrons and 0.53 for holes (root mean square), with the largest misses on wide gaps. Their differences between two substrates under one metal beat predicting none, though for electrons only narrowly without the gaps of over 5 eV, but those between two metals on one substrate didn't: they were 0.44 eV off against 0.38, though 70% of those measured at 0.2 eV or more had the right sign. The works were compared with those of 62 pairs, mostly from liquid drops on ceramics or glass and then raised by 28% (the median by which the solid metals' calculated surface energies exceed their liquids' measured surface tensions), and were 0.76 J/m² too high on average, most of all on nitrides, SiC and diamond, and their differences were worse than predicting none (1.04 against 0.54 J/m²). The dipole is unchecked. Where two metals' barriers were calculated to differ by 0.65 eV or more, the measured difference was typically a third of that, so a ranking of metals is the calculation's, and may not hold in real contacts. The 25 electron barriers that were calculated at 0.6 eV or less, with 1.5 eV or more for holes, were 0.5 eV too low on average. About a fifth of the library was added after this comparison: most of its magnets, ordered alloys and semimetals, every crystal of over 24 atoms, and those with Pr, Nd or a noble gas. Eleven electron barriers with those metals, seven of them Cr's, were then 0.77 eV off, or 0.43 without Cr on BN, which was 2.2 eV too low. Three more were stopped unfinished.", "properties": {"electron barrier": {"bar": "missed, with an error in a change of substrate of 0.63 eV, against a bar of 0.40 and 1.31 for predicting no change", "least_change_taken_as_resolved": "0.65 eV"}, "hole barrier": {"bar": "missed, with an error in a change of substrate of 0.80 eV, against a bar of 0.40 and 1.71 for predicting no change", "least_change_taken_as_resolved": "0.8 eV"}}, "failed": {"a barrier's change between two metals on one substrate": "an error of 0.44 eV, against a bar of 0.40 and 0.38 for predicting no change", "work of separation": "an error in a change of 1.04 J/m², against a bar of 0.45 and 0.54 for predicting no change"}}, "known_limit": "Against measurements of liquid metals on crystals with a gap, this method's works of separation did worse than predicting no change. They are those of ideal, clean faces, and can be many times the measured ones, above all on diamond, SiC and nitrides.", "warnings": ["Only those faces of SrN₂O₆ that have small cells were tried, so it may have one of lower energy.", "Nothing tests how far the two crystals would react in time, or whether this interface could be grown. Other faces, endings or oxygen contents can give very different values."], "caution": "Some of these results are doubtful; see the notes after them.", "substrate": {"formula": "SrN2O6", "space_group": "Pa-3", "lattice_lengths_A": [7.684, 7.684, 7.684], "face": "(111)", "cells_in_the_ending": 1, "outer_planes_before_relaxing": "O₆, N₃ at 0.6 Å, NO₆ at 1.9 Å, Sr₄NO₃ at 2.2 Å", "on_the_relaxed_bare_face": "each element's outermost atom lies at a depth of 0.0 Å for O, 0.6 Å for N and 2.0 Å for Sr", "hse06_gap_eV": 5.78, "r2scan_rvv10_gap_without_spin_orbit_coupling_eV": 4.31, "spin_orbit_coupling_included": true, "bare_ionisation_energy_eV": 9.85, "bare_electron_affinity_eV": 4.07}, "film": {"formula": "Ti2AlC", "space_group": "P6_3/mmc", "lattice_lengths_A": [3.052, 3.052, 13.682], "face": "(0001)", "cells_in_the_ending": 1, "outer_planes_before_relaxing": "Ti, C at 1.1 Å, Ti at 2.3 Å", "on_the_relaxed_bare_face": "each element's outermost atom lies at a depth of 0.0 Å for Ti, 1.1 Å for C and 4.6 Å for Al", "note": "The lattice lengths are the unstrained crystal's, and the bare levels the strained film's.", "bare_work_function_eV": 4.8}, "fit": "13 cells of Ti₂AlC(0001) on 1 of SrN₂O₆(111), with [2-750] along [10-1], in 102.3 Å² and 284 atoms; the film is strained by −1.2% and −1.2% in the plane and +0.7% along its normal", "values": {"electron_barrier_eV": 1.45, "hole_barrier_eV": 4.33, "work_of_separation_J_per_m2": 8.07, "shortest_distance_across_A": 1.85, "interface_dipole_eV": -0.72}, "standard_errors": {}, "definitions": {"electron_barrier_eV": "The substrate's conduction edge less the Fermi level.", "hole_barrier_eV": "The Fermi level less the substrate's valence edge.", "work_of_separation_J_per_m2": "The energy to part the interface into two relaxed slabs, with the film still strained.", "shortest_distance_across_A": "The shortest distance between an atom of the substrate and one of the film.", "interface_dipole_eV": "How far joining raises the film's levels against the substrate's, from where a common vacuum level puts them."}, "search": ["the learned potential PET-MAD, with D3's dispersion, relaxed 64 placings of 2 pairs of endings, and has a work of separation of 7.29 J/m² for this one", "SrN₂O₆ ends, before relaxing and in one cell of its face, in O₆, N₃ at 0.6 Å, NO₆ at 1.9 Å, Sr₄NO₃ at 2.2 Å", "Ti₂AlC ends, before relaxing and in one cell of its face, in Ti, C at 1.1 Å, Ti at 2.3 Å"], "other_endings": [], "bonding": "shortest distance across 1.85 Å (Ti–N, the film's atom first); contacts within 1.17 times their covalent radii and 0.7 Å of both atoms' shortest: Ti–N 8.8 per nm² at 1.85–2.26 Å, Ti–O 31.3 per nm² at 1.90–2.15 Å", "structure": {"cell_A": [[10.867, 0.0, 0.0], [-5.433, 9.411, 0.0], [0.0, 0.0, 48.0]], "symbols": "O O O O O O N N N O O O N O O O Sr Sr Sr Sr O O O N O O O N N N O O O O O O O O O O O O N N N O O O N O O O Sr Sr Sr Sr O O O N O O O N N N O O O O O O O O O O O O N N N O O O N O O O Sr Sr Sr Sr O O O N O O O N N N O O O O O O O O O O O O N N N O O O N O O O Sr Sr Sr Sr O O O N O O O N N N O O O O O O O O O O O O N N N O O O N O O O Sr Sr Sr Sr O O O N O O O N N N O O O O O O Al Ti C Ti Al Ti C Ti Al Ti C Ti Al Ti C Ti Al Ti C Ti Al Ti C Ti Al Ti C Ti Al Ti C Ti Al Ti C Ti Al Ti C Ti Al Ti C Ti Al Ti C Ti Al Ti C Ti Al Ti C Ti Al Ti C Ti Al Ti C Ti Al Ti C Ti Al Ti C Ti Al Ti C Ti Al Ti C Ti Al Ti C Ti Al Ti C Ti Al Ti C Ti Al Ti C Ti Al Ti C Ti Al Ti C Ti", "substrate_atoms": 180, "positions_from_the_learned_potential_A": [[3.96, 6.55, 6.76], [3.21, 0.15, 6.75], [9.08, 2.73, 6.75], [-1.39, 7.55, 6.72], [-0.44, 4.44, 6.71], [1.8, 6.83, 6.71], [-1.68, 8.59, 7.31], [-1.19, 3.68, 7.31], [2.84, 6.57, 7.32], [-1.38, 3.85, 8.56], [2.78, 6.3, 8.56], [-1.42, 8.68, 8.56], [10.86, 0.0, 8.55], [-4.43, 8.67, 8.57], [0.13, 1.24, 8.54], [4.28, 8.91, 8.56], [0.0, 6.27, 8.63], [5.36, 6.28, 8.89], [2.75, 1.5, 8.88], [8.18, 1.63, 8.89], [4.31, 3.71, 8.51], [5.48, 1.89, 8.53], [6.48, 3.81, 8.55], [5.42, 3.14, 8.52], [1.39, 8.74, 9.08], [-2.85, 6.25, 9.09], [1.44, 3.83, 9.09], [1.74, 4.09, 10.27], [1.01, 8.87, 10.27], [-2.76, 5.86, 10.27], [1.28, 5.1, 10.83], [0.36, 7.96, 10.83], [-1.65, 5.76, 10.82], [7.06, 5.58, 10.91], [2.52, 3.33, 10.9], [6.73, 0.51, 10.9], [3.8, 0.62, 11.13], [8.44, 2.99, 11.14], [4.06, 5.81, 11.14], [9.59, 1.15, 11.16], [5.08, 7.73, 11.17], [1.64, 0.55, 11.16], [9.18, 2.18, 11.74], [4.39, 6.86, 11.74], [2.73, 0.37, 11.74], [4.02, 7.03, 12.92], [-2.67, 9.38, 12.92], [-1.35, 2.41, 12.92], [5.43, 3.14, 13.11], [6.5, 2.47, 13.12], [5.48, 4.4, 13.12], [4.32, 2.55, 13.12], [-0.0, 0.0, 13.26], [5.43, 0.0, 13.26], [-2.72, 4.71, 13.26], [2.72, 4.71, 13.26], [-1.07, 6.95, 13.41], [-0.05, 5.02, 13.41], [1.11, 6.86, 13.41], [0.0, 6.27, 13.41], [1.41, 2.38, 13.6], [8.1, 0.03, 13.6], [6.79, 7.0, 13.6], [-3.74, 7.25, 14.79], [1.03, 2.54, 14.79], [2.72, 9.03, 14.79], [-4.13, 8.31, 15.34], [0.3, 1.68, 15.34], [3.83, 8.83, 15.34], [1.65, 8.8, 15.42], [-3.02, 6.44, 15.42], [1.36, 3.58, 15.42], [-1.65, 3.75, 15.54], [3.02, 6.11, 15.54], [-1.36, 8.97, 15.54], [4.13, 4.23, 15.62], [5.13, 1.46, 15.62], [7.04, 3.72, 15.62], [3.74, 5.3, 16.17], [4.41, 0.59, 16.17], [8.15, 3.52, 16.17], [4.02, 0.76, 17.36], [8.2, 3.1, 17.36], [4.08, 5.55, 17.36], [0.0, 6.27, 17.55], [1.07, 5.6, 17.55], [0.05, 7.53, 17.55], [-1.11, 5.69, 17.55], [5.43, 3.14, 17.7], [0.0, 3.14, 17.7], [2.72, 7.84, 17.7], [-2.72, 7.84, 17.7], [9.8, 0.67, 17.85], [5.39, 8.15, 17.85], [1.11, 0.59, 17.85], [-0.0, 0.0, 17.85], [6.85, 5.51, 18.04], [2.67, 3.17, 18.04], [6.79, 0.72, 18.04], [7.12, 0.98, 19.23], [6.46, 5.68, 19.23], [2.72, 2.75, 19.23], [6.74, 2.04, 19.78], [5.73, 4.82, 19.78], [3.83, 2.56, 19.78], [1.65, 2.53, 19.86], [7.85, 0.17, 19.86], [6.8, 6.72, 19.86], [3.78, 6.88, 19.97], [-2.42, 9.25, 19.97], [-1.36, 2.69, 19.97], [-1.3, 7.37, 20.05], [-0.3, 4.6, 20.05], [1.6, 6.85, 20.05], [-1.69, 8.43, 20.61], [-1.03, 3.73, 20.61], [2.72, 6.66, 20.61], [-1.41, 3.9, 21.79], [2.76, 6.24, 21.79], [-1.35, 8.69, 21.79], [-0.0, 0.0, 21.99], [-4.37, 8.74, 21.99], [0.05, 1.26, 21.99], [4.32, 8.82, 21.99], [0.0, 6.27, 22.14], [5.43, 6.27, 22.14], [2.72, 1.57, 22.14], [8.15, 1.57, 22.14], [4.37, 3.81, 22.28], [5.39, 1.88, 22.28], [6.55, 3.72, 22.28], [5.43, 3.14, 22.28], [1.41, 8.65, 22.48], [-2.76, 6.31, 22.48], [1.35, 3.86, 22.48], [1.63, 4.09, 23.67], [1.06, 8.83, 23.65], [-2.74, 5.98, 23.67], [1.15, 5.1, 24.25], [0.34, 7.98, 24.23], [-1.64, 5.87, 24.27], [7.07, 5.75, 24.3], [2.4, 3.33, 24.31], [6.86, 0.45, 24.27], [3.68, 0.68, 24.56], [8.51, 3.02, 24.36], [3.87, 6.13, 24.43], [9.58, 1.15, 24.51], [5.18, 7.85, 24.62], [1.53, 0.7, 24.78], [9.36, 2.3, 24.92], [4.12, 7.26, 24.92], [2.66, 0.46, 25.25], [3.31, 7.79, 25.73], [-2.65, 9.38, 26.4], [-0.87, 2.75, 25.91], [5.38, 3.11, 26.47], [6.5, 2.53, 26.37], [5.28, 4.31, 26.21], [4.38, 2.44, 26.83], [10.63, 0.07, 26.65], [5.5, 0.05, 26.37], [-2.67, 4.63, 26.42], [2.62, 4.95, 26.49], [-1.28, 7.33, 28.79], [-0.3, 6.02, 26.49], [1.67, 6.46, 28.73], [0.54, 6.82, 26.62], [0.41, 3.9, 28.04], [8.51, 1.32, 27.8], [4.23, 6.39, 27.75], [4.67, 5.58, 28.72], [-0.59, 4.54, 28.62], [8.18, 2.34, 28.59], [-4.15, 7.97, 28.78], [0.52, 1.33, 28.75], [3.9, 8.66, 28.81], [6.19, 0.04, 28.72], [7.52, 5.11, 28.74], [2.68, 3.55, 28.76], [3.38, 0.73, 41.29], [-2.48, 8.45, 39.04], [-0.8, 8.93, 37.87], [3.37, 0.73, 36.71], [-2.48, 8.44, 34.46], [3.37, 0.72, 32.2], [-0.79, 8.93, 31.08], [-2.54, 8.33, 29.83], [-4.14, 7.97, 41.29], [6.3, 6.28, 39.04], [-2.89, 6.76, 37.87], [-4.15, 7.96, 36.71], [6.3, 6.27, 34.46], [-4.16, 7.97, 32.24], [-2.89, 6.78, 31.11], [6.3, 6.26, 29.78], [0.45, 1.45, 41.29], [5.46, 9.17, 39.04], [1.7, 0.24, 37.87], [0.45, 1.45, 36.71], [5.46, 9.17, 34.46], [0.44, 1.45, 32.2], [1.71, 0.24, 31.1], [5.49, 9.15, 29.87], [4.63, 5.79, 41.29], [4.21, 4.1, 39.04], [5.88, 4.59, 37.87], [4.63, 5.79, 36.71], [4.21, 4.1, 34.46], [4.63, 5.79, 32.21], [5.9, 4.59, 31.08], [4.15, 4.13, 29.88], [3.8, 8.69, 41.29], [3.37, 7.0, 39.04], [5.05, 7.48, 37.87], [3.79, 8.69, 36.71], [3.37, 7.0, 34.46], [3.78, 8.69, 32.17], [5.04, 7.46, 31.09], [3.41, 6.97, 29.62], [8.4, 2.18, 41.29], [7.97, 0.48, 39.04], [9.64, 0.97, 37.87], [8.39, 2.17, 36.71], [7.97, 0.48, 34.46], [8.4, 2.16, 32.19], [9.63, 0.99, 31.03], [8.02, 0.52, 29.64], [2.54, 3.62, 41.29], [2.12, 1.93, 39.04], [3.79, 2.42, 37.87], [2.54, 3.62, 36.71], [2.12, 1.93, 34.46], [2.53, 3.6, 32.21], [3.8, 2.38, 31.07], [2.07, 1.99, 29.81], [1.71, 6.52, 41.29], [1.28, 4.83, 39.04], [2.96, 5.31, 37.87], [1.7, 6.52, 36.71], [1.28, 4.82, 34.46], [1.72, 6.51, 32.16], [2.95, 5.29, 31.07], [1.24, 4.79, 29.71], [6.31, 0.0, 41.29], [0.45, 7.72, 39.04], [2.12, 8.21, 37.87], [6.3, 0.0, 36.71], [0.45, 7.72, 34.46], [0.9, 9.39, 32.21], [2.13, 8.19, 31.03], [0.44, 7.69, 29.75], [5.47, 2.9, 41.29], [5.05, 1.21, 39.04], [6.72, 1.69, 37.87], [5.46, 2.9, 36.71], [5.05, 1.2, 34.46], [5.47, 2.9, 32.19], [6.73, 1.68, 31.07], [5.14, 1.12, 29.95], [-0.38, 4.35, 41.29], [-0.8, 2.66, 39.04], [0.87, 3.14, 37.87], [-0.39, 4.34, 36.71], [-0.81, 2.65, 34.46], [-0.38, 4.34, 32.18], [0.87, 3.12, 31.02], [-0.75, 2.66, 29.68], [-1.22, 7.24, 41.29], [-1.64, 5.55, 39.04], [0.03, 6.03, 37.87], [-1.22, 7.24, 36.71], [-1.64, 5.55, 34.46], [-1.2, 7.25, 32.23], [0.04, 6.04, 31.07], [-1.63, 5.57, 29.76], [7.56, 5.07, 41.29], [7.14, 3.38, 39.04], [-2.06, 3.86, 37.87], [7.55, 5.07, 36.71], [7.14, 3.38, 34.46], [7.56, 5.08, 32.22], [-2.05, 3.86, 31.06], [7.26, 3.42, 29.82]], "relaxed_positions_A": [[3.96, 6.55, 6.76], [3.21, 0.15, 6.75], [9.08, 2.73, 6.75], [-1.39, 7.55, 6.72], [-0.44, 4.44, 6.71], [1.8, 6.83, 6.71], [-1.68, 8.59, 7.31], [-1.19, 3.68, 7.31], [2.84, 6.57, 7.32], [-1.38, 3.85, 8.56], [2.78, 6.3, 8.56], [-1.42, 8.68, 8.56], [10.86, 0.0, 8.55], [-4.43, 8.67, 8.57], [0.13, 1.24, 8.54], [4.28, 8.91, 8.56], [0.0, 6.27, 8.63], [5.36, 6.28, 8.89], [2.75, 1.5, 8.88], [8.18, 1.63, 8.89], [4.31, 3.71, 8.51], [5.48, 1.89, 8.53], [6.48, 3.81, 8.55], [5.42, 3.14, 8.52], [1.39, 8.74, 9.08], [-2.85, 6.25, 9.09], [1.44, 3.83, 9.09], [1.74, 4.09, 10.27], [1.01, 8.87, 10.27], [-2.76, 5.86, 10.27], [1.28, 5.1, 10.83], [0.36, 7.96, 10.83], [-1.65, 5.76, 10.82], [7.06, 5.58, 10.91], [2.52, 3.33, 10.9], [6.73, 0.51, 10.9], [3.8, 0.62, 11.13], [8.44, 2.99, 11.14], [4.06, 5.81, 11.14], [9.59, 1.15, 11.16], [5.08, 7.73, 11.17], [1.64, 0.55, 11.16], [9.18, 2.18, 11.74], [4.39, 6.86, 11.74], [2.73, 0.37, 11.74], [4.02, 7.03, 12.92], [-2.67, 9.38, 12.92], [-1.35, 2.41, 12.92], [5.43, 3.14, 13.11], [6.5, 2.47, 13.12], [5.48, 4.4, 13.12], [4.32, 2.55, 13.12], [0.0, 0.0, 13.26], [5.43, 0.0, 13.26], [-2.72, 4.71, 13.26], [2.72, 4.71, 13.26], [-1.07, 6.95, 13.41], [-0.05, 5.02, 13.41], [1.11, 6.86, 13.41], [0.0, 6.27, 13.41], [1.41, 2.38, 13.6], [8.1, 0.03, 13.6], [6.79, 7.0, 13.6], [-3.74, 7.25, 14.79], [1.03, 2.54, 14.79], [2.72, 9.03, 14.79], [-4.13, 8.31, 15.34], [0.3, 1.68, 15.34], [3.83, 8.83, 15.34], [1.65, 8.8, 15.42], [-3.02, 6.44, 15.42], [1.36, 3.58, 15.42], [-1.65, 3.75, 15.54], [3.02, 6.11, 15.54], [-1.36, 8.97, 15.54], [4.13, 4.23, 15.62], [5.13, 1.46, 15.62], [7.04, 3.72, 15.62], [3.74, 5.3, 16.17], [4.41, 0.59, 16.17], [8.15, 3.52, 16.17], [4.02, 0.76, 17.36], [8.2, 3.1, 17.36], [4.08, 5.55, 17.36], [0.0, 6.27, 17.55], [1.07, 5.6, 17.55], [0.05, 7.53, 17.55], [-1.11, 5.69, 17.55], [5.43, 3.14, 17.7], [0.0, 3.14, 17.7], [2.72, 7.84, 17.7], [-2.72, 7.84, 17.7], [9.8, 0.67, 17.85], [5.39, 8.15, 17.85], [1.11, 0.59, 17.85], [0.0, 0.0, 17.85], [6.85, 5.51, 18.04], [2.67, 3.17, 18.04], [6.79, 0.72, 18.04], [7.12, 0.98, 19.23], [6.46, 5.68, 19.23], [2.72, 2.75, 19.23], [6.74, 2.04, 19.78], [5.73, 4.82, 19.78], [3.83, 2.56, 19.78], [1.65, 2.53, 19.86], [7.85, 0.17, 19.86], [6.8, 6.72, 19.86], [3.78, 6.88, 19.97], [-2.42, 9.25, 19.97], [-1.36, 2.69, 19.97], [-1.3, 7.37, 20.05], [-0.3, 4.6, 20.05], [1.6, 6.85, 20.05], [-1.69, 8.43, 20.61], [-1.03, 3.73, 20.61], [2.72, 6.66, 20.61], [-1.41, 3.9, 21.79], [2.76, 6.24, 21.79], [-1.35, 8.69, 21.79], [0.0, 0.0, 21.99], [-4.37, 8.74, 21.99], [0.05, 1.26, 21.99], [4.32, 8.82, 21.99], [0.0, 6.27, 22.14], [5.43, 6.27, 22.14], [2.72, 1.57, 22.14], [8.15, 1.57, 22.14], [4.37, 3.81, 22.28], [5.39, 1.88, 22.28], [6.55, 3.72, 22.28], [5.43, 3.14, 22.28], [1.41, 8.65, 22.48], [-2.76, 6.31, 22.48], [1.35, 3.86, 22.48], [1.72, 4.18, 23.63], [0.95, 8.84, 23.64], [-2.67, 5.79, 23.62], [1.38, 5.29, 24.1], [0.14, 8.02, 24.12], [-1.55, 5.46, 24.06], [7.17, 5.61, 24.32], [2.43, 3.41, 24.32], [6.72, 0.44, 24.29], [3.61, 0.74, 24.49], [8.43, 2.87, 24.46], [4.1, 6.02, 24.45], [9.5, 0.99, 24.48], [5.3, 7.81, 24.58], [1.44, 0.81, 24.4], [9.34, 2.14, 24.92], [4.29, 7.16, 24.93], [2.48, 0.59, 25.03], [3.49, 7.63, 25.77], [-3.01, 9.64, 26.24], [-0.8, 2.57, 25.85], [4.83, 2.95, 26.29], [5.96, 2.99, 25.98], [5.53, 3.07, 28.81], [3.58, 0.88, 28.72], [10.75, 0.04, 26.68], [4.96, -0.06, 26.66], [-2.39, 4.62, 26.51], [2.63, 5.15, 26.53], [-1.08, 7.46, 28.76], [-1.48, 7.03, 26.18], [1.89, 6.61, 28.7], [-0.25, 6.79, 26.35], [0.05, 5.58, 26.37], [9.11, 1.62, 28.15], [4.89, 5.8, 27.38], [4.79, 5.92, 28.7], [-0.33, 4.51, 28.77], [8.27, 2.58, 28.53], [-4.05, 8.15, 28.74], [0.68, 1.52, 28.73], [4.02, 8.73, 28.76], [6.4, 0.18, 28.68], [7.67, 5.29, 28.75], [2.68, 3.82, 28.7], [3.51, 0.89, 41.28], [-2.34, 8.61, 39.03], [-0.67, 9.09, 37.86], [3.51, 0.89, 36.71], [-2.34, 8.61, 34.45], [3.51, 0.89, 32.22], [-0.66, 9.09, 31.07], [-2.32, 8.64, 29.8], [-4.01, 8.13, 41.28], [6.43, 6.44, 39.03], [-2.76, 6.92, 37.86], [-4.02, 8.13, 36.71], [6.43, 6.44, 34.45], [-4.01, 8.14, 32.21], [-2.75, 6.94, 31.07], [6.46, 6.51, 29.71], [0.59, 1.62, 41.28], [5.6, 9.34, 39.03], [1.84, 0.41, 37.86], [0.58, 1.61, 36.71], [5.6, 9.33, 34.45], [0.57, 1.62, 32.19], [1.86, 0.42, 31.07], [5.66, 9.32, 29.87], [4.77, 5.96, 41.28], [4.34, 4.27, 39.03], [6.01, 4.75, 37.86], [4.76, 5.96, 36.71], [4.34, 4.26, 34.45], [4.75, 5.96, 32.15], [6.01, 4.76, 31.1], [4.3, 4.22, 29.73], [3.93, 8.85, 41.28], [3.51, 7.16, 39.03], [5.18, 7.65, 37.86], [3.92, 8.85, 36.71], [3.51, 7.16, 34.45], [3.91, 8.85, 32.18], [5.19, 7.64, 31.09], [3.48, 7.17, 29.71], [8.53, 2.34, 41.28], [8.1, 0.65, 39.03], [9.78, 1.13, 37.86], [8.52, 2.34, 36.71], [8.1, 0.65, 34.45], [8.53, 2.33, 32.12], [9.76, 1.13, 31.03], [8.12, 0.63, 29.67], [2.68, 3.79, 41.28], [2.25, 2.1, 39.03], [3.92, 2.58, 37.86], [2.67, 3.78, 36.71], [2.25, 2.09, 34.45], [2.64, 3.77, 32.16], [3.92, 2.57, 31.08], [2.25, 2.05, 29.74], [1.84, 6.68, 41.28], [1.42, 4.99, 39.03], [3.09, 5.48, 37.86], [1.84, 6.68, 36.71], [1.42, 4.99, 34.45], [1.84, 6.68, 32.17], [3.08, 5.46, 31.1], [1.33, 4.95, 29.71], [6.44, 0.17, 41.28], [0.58, 7.89, 39.03], [2.25, 8.37, 37.86], [6.43, 0.17, 36.71], [0.58, 7.88, 34.45], [1.02, 9.57, 32.17], [2.25, 8.37, 31.01], [0.6, 7.89, 29.78], [5.6, 3.06, 41.28], [5.18, 1.37, 39.03], [6.85, 1.86, 37.86], [5.6, 3.06, 36.71], [5.18, 1.37, 34.45], [5.59, 3.06, 32.17], [6.85, 1.86, 31.07], [5.16, 1.35, 29.79], [-0.25, 4.51, 41.28], [-0.67, 2.82, 39.03], [1.0, 3.3, 37.86], [-0.25, 4.51, 36.71], [-0.67, 2.82, 34.45], [-0.26, 4.49, 32.15], [0.99, 3.28, 31.01], [-0.68, 2.79, 29.6], [-1.09, 7.41, 41.28], [-1.51, 5.72, 39.03], [0.16, 6.2, 37.86], [-1.09, 7.4, 36.71], [-1.51, 5.71, 34.45], [-1.09, 7.4, 32.21], [0.16, 6.21, 31.05], [-1.46, 5.77, 29.72], [7.69, 5.24, 41.28], [7.27, 3.54, 39.03], [-1.93, 4.03, 37.86], [7.69, 5.23, 36.71], [7.27, 3.54, 34.45], [7.69, 5.25, 32.15], [-1.94, 4.04, 31.09], [7.23, 3.57, 29.7]], "largest_force_eV_per_A": 0.169}, "notes_on_the_results": {"warnings": ["The joined cell has rearranged, moving an atom of O in SrN₂O₆ by 3.5 Å, and another search could end elsewhere.", "The crystals have begun to react or mix, and the values include that. These atoms have lost at least half of their shortest bonds to their own crystal, and are bonded to the other: 10 O of SrN₂O₆ (from N to Ti) and 3 N of SrN₂O₆ (from O to Ti).", "Relaxation hadn't settled in the joined cell (0.17 eV/Å)."]}, "run_times": ["structure search with the learned potential PET-MAD and D3 (284 atoms): 1,651 s on 16 vCPUs (AMD EPYC).", "r²SCAN+rVV10 potentials and edges of a bulk crystal in our DFT code (36 atoms): 6 s on 16 vCPUs (AMD EPYC).", "HSE06 band edges of a bulk crystal in our DFT code (36 atoms): 16 s on 60 vCPUs (AMD EPYC).", "r²SCAN+rVV10 relaxation of a slab in our DFT code, 5 runs (104 to 284 atoms): 193 to 3,139 s each on 16 vCPUs (Intel Xeon).", "r²SCAN+rVV10 single point of a slab in our DFT code (284 atoms): 436 s on 60 vCPUs (Intel Xeon).", "r²SCAN+rVV10 single point of a slab in our DFT code, 2 runs (104 to 180 atoms): 146 to 261 s each on 16 vCPUs (Intel Xeon)."]}